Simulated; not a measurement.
{"film": "Ru", "about": "The clean faces of a conductor for atomic layer deposition.", "method": "Plane-wave PAW DFT, with no Hubbard U or spin–orbit coupling. rev-vdW-DF2 made the structures, and the other functionals are single points on those. Each energy had a search for lower electronic states, and is extrapolated to no smearing. optB88-vdW is close kin to rev-vdW-DF2, so their agreement shows little, and RPBE has no dispersion, which leaves layered and molecular crystals strained or unbound. Each slab is at least 12 Å thick, with the same ending on both sides and its middle held, and was shaken and relaxed in the face's smallest cell, so no larger reconstruction was searched. optB88-vdW and RPBE have spin on a slab only where rev-vdW-DF2 found a moment. Only the close-packed face and one stepped face were tried. The indices are those of a cell with sides of 2.711, 2.711 and 4.276 Å.", "lab_check": "These surface energies and work functions haven't been checked against measurements.", "crystal_in_rev-vdW-DF2": {"space_group": "P6_3/mmc (194)", "cell_of_the_indices": {"a_Å": 2.711, "b_Å": 2.711, "c_Å": 4.276, "alpha": 90.0, "beta": 90.0, "gamma": 120.0}}, "faces": [{"face": "(0001)", "outer_planes_as_cut_with_their_depths_in_Å": "Ru 0.0; Ru 2.1; Ru 4.3; Ru 6.4", "cell_in_Å²": 6.4, "surface_energy_in_J/m²": {"rev-vdW-DF2": 2.98, "r²SCAN+rVV10": 3.24, "optB88-vdW": 2.81, "RPBE": 2.38}, "work_function_in_eV": {"rev-vdW-DF2": 5.26, "r²SCAN+rVV10": 5.1, "optB88-vdW": 5.27, "RPBE": 4.82}, "largest_move_in_rev-vdW-DF2_in_Å": 0.07}, {"face": "(10-15), ending 2", "outer_planes_as_cut_with_their_depths_in_Å": "Ru 0.0; Ru 0.1; Ru 0.8; Ru 0.9", "cell_in_Å²": 33.9, "surface_energy_in_J/m²": {"rev-vdW-DF2": 3.34, "r²SCAN+rVV10": 3.63, "optB88-vdW": 3.15, "RPBE": 2.71}, "work_function_in_eV": {"rev-vdW-DF2": 4.85, "r²SCAN+rVV10": 4.66, "optB88-vdW": 4.87, "RPBE": 4.41}, "largest_move_in_rev-vdW-DF2_in_Å": 0.14}, {"face": "(10-15), ending 1", "outer_planes_as_cut_with_their_depths_in_Å": "Ru 0.0; Ru 0.7; Ru 0.8; Ru 1.5", "cell_in_Å²": 33.9, "surface_energy_in_J/m²": {"rev-vdW-DF2": 3.35, "r²SCAN+rVV10": 3.63, "optB88-vdW": 3.15, "RPBE": 2.71}, "work_function_in_eV": {"rev-vdW-DF2": 4.87, "r²SCAN+rVV10": 4.68, "optB88-vdW": 4.89, "RPBE": 4.43}, "largest_move_in_rev-vdW-DF2_in_Å": 0.15}], "lowest": {"rev-vdW-DF2": "(0001)", "r²SCAN+rVV10": "(0001)", "optB88-vdW": "(0001)", "RPBE": "(0001)"}, "lowest_slab_in_rev-vdW-DF2": {"cell": {"a_Å": 2.711, "b_Å": 2.711, "c_Å": 26.0, "alpha": 90.0, "beta": 90.0, "gamma": 120.0}, "fractional_positions": "Ru 0.6663 0.3329 0.2334; Ru 0.3331 0.6663 0.3125; Ru 0.6667 0.3333 0.3948; Ru 0.3333 0.6667 0.4774; Ru 0.6664 0.3331 0.5601; Ru 0.3333 0.6664 0.6424; Ru 0.6670 0.3333 0.7215"}, "run_times": ["rev-vdW-DF2 relaxation of a slab, 3 runs (7 to 32 atoms): 14 to 59 s each on 16 vCPUs (AMD EPYC).", "rev-vdW-DF2 single point, with a search for lower electronic states, 3 runs (7 to 32 atoms): 35 to 250 s each on 16 vCPUs (AMD EPYC).", "r²SCAN+rVV10 single point, with a search for lower electronic states, 3 runs (7 to 32 atoms): 61 to 589 s each on 16 vCPUs (AMD EPYC).", "optB88-vdW single point, with a search for lower electronic states, 3 runs (7 to 32 atoms): 9 to 33 s each on 16 vCPUs (AMD EPYC).", "RPBE single point, with a search for lower electronic states, 3 runs (7 to 32 atoms): 7 to 25 s each on 16 vCPUs (AMD EPYC)."]}